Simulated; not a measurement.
{"property": "local vibrational modes of a defect", "host": "diamond", "formula": "C", "defect": "O on a site of C paired with Sn on a site of C", "symbol": "O_C–Sn_C", "charge": "-2", "space_group_of_the_host": "Fd-3m", "series": ["Local modes of O on a site of C paired with another defect, in diamond", "Local modes of O_C–Sn_C in diamond, by charge", "Local modes of O_C–Sn_C(-2) across hosts"], "method": "Every value is calculated by DFT, and not measured, in the plane-wave PAW program VASP 6.6.1, and is in the meta-GGA r²SCAN unless it's under another method's name. The cell has 96 sites, on the lattice of r²SCAN in our DFT code, with one mean-value k-point, a cutoff of 500 eV and the PAW files C_GW_new, O_GW_new and Sn_d. Its charge has a uniform background, and its forces no correction for that. Each run began with a rough one in PBEsol, from neutral atoms, whose mismatch in charge can set off a BRMIX warning there. The form and spin that it starts from were the lowest at this charge in HSE06, in a search of many sites, shapes and spins in our DFT code, on an earlier build, and in further relaxations that bettered it, in which this charge is stable for some Fermi levels. That leaves out states whose carrier spreads into the host's bands. Such a search misses a lower form in about 4% of cases. r²SCAN relaxed that start, and moved the light atom (O#1) by ±0.02 Å along three axes. The other force constants began as the perfect supercell's in r²SCAN, with guessed springs for new bonds. Those that a local mode needs were then calculated, by further moves along it, until at least 95% of it lay along calculated moves. That analysis is by our own code. To compare methods, the screened hybrid HSE06 and the GGAs PBEsol and RPBE were each set to relax the defect in that cell, and to move it there along the highest of those modes, up to three (only the highest of a degenerate set), allowing for a small change in their shape. All keep that one lattice. Each method's own would change its values. There is no dispersion term, spin–orbit coupling, temperature or zero-point expansion of the lattice.", "lab_check": "For modes of heavier atoms, r²SCAN passed a check against 45 measured lines in semiconductors, with none in an oxide. It found no mode for one. Its harmonic values of the rest were 2.0% off on average and 9% at worst, and its changes between defects in one host were 8% off, with the right sign in 269 of the 270 that were over 3%. HSE06 was about 2% off, and PBEsol and RPBE 3 to 4% too low. Over both H and heavier atoms, 45 isotope shifts were 4.6% off. Most of the measured lines were read in abstracts, reviews and tables, and no mode in a gap of the host's bands was among them.", "known_error": "In 95 defects in oxides, nitrides and other crystals with wide gaps, a cell of about twice this size changed local modes by 0.5% on average and 2.6% at most, but for one that relaxed otherwise. A 2×2×2 k-mesh changed those of about 120 defects by 0.2% on average and 3% at most. Harder PAW files at 950 eV changed 115 defects' modes by 0.5% on average and 7% at most. Moving every atom changed three defects' by at most 0.2%. A mode near a band's edge can count as local in one cell and not in another, and one can be missed if it's weakly localised, above all in a gap, or if it lies mostly on a displaced neighbour. Under 1,000 cm⁻¹ HSE06's values, which come from its forces, are now and then rough. ", "definitions": "A local mode here lies outside the perfect crystal's phonon bands (over 1% above their top, or in a gap and 2.5% clear of them), and has at least 30% of its kinetic energy on the light atoms and their neighbours. The defect's other atoms may have modes of their own, which are given apart, and only where they were calculated and lie over 2% above the bands. The point group is that of the atoms within about 3 Å of the defect, to 0.05 Å. Modes that it makes degenerate are given as one, at their mean, since the cell's shape and its k-points can split them, and can lower the point group too. Wavenumbers are harmonic unless they're called anharmonic, and are for each element's commonest isotope. Whether a mode shows in infrared absorption or Raman scattering isn't calculated. A light atom's force constants and own wavenumbers are with every other atom held, along its three principal axes, and aren't lines of a spectrum. Its quartiles are those of the wavenumbers among which its kinetic energy along that axis is shared once all atoms move. Inside the host's bands these are rough, since they rest mostly on the perfect crystal's force constants, and are no sharp lines. A small v is a vacancy.", "notes": ["The O has left its site for the middle of a C–C bond, and the other guest has moved towards the emptied site, so the pair's name fits poorly.", "The defect's name may not fit its relaxed structure. The values are those of the structure that is given."], "structure_in_r²SCAN": {"shape": "One O lies 0.79 Å from a 4-fold site of C, with 2 C at 1.29 to 1.31 Å and 1 Sn at 2.28 Å. One Sn lies 0.63 Å from a 4-fold site of C, with 6 C at 2.00 to 2.14 Å and 1 O at 2.28 Å. Those two atoms are 2.28 Å apart. Of the host's other atoms, these have drawn apart: C–C from 1.54 to 2.28 Å.", "point_group": "Cs", "atoms_Å": {"O#1": "0.000 0.000 0.000", "C#2": "-0.293 1.222 -0.273", "C#3": "0.888 -0.348 0.892", "Sn#4": "-1.600 0.361 -1.584", "C#5": "-1.094 1.813 0.765", "C#6": "0.748 1.805 -1.078"}, "largest_force_left_eV/Å": 0.004}, "electrons_in_r²SCAN": {"net_spin_μB": 0, "least_gap_within_one_spin_at_the_k_point_eV": 2.91, "energies_of_other_net_spins_above_it_unrelaxed_eV": {"2 μB": 2.99}}, "top_of_the_host's_phonon_bands_in_r²SCAN": "1349 cm⁻¹, from the force constants of a perfect cell of 216 sites.", "local_modes": [{"r²SCAN_wavenumber_cm⁻¹": 1710, "degeneracy": 1, "lies": "27% above the host's phonon bands", "motion": "O#1 moves to and fro between C#2 and C#3, lengthening one distance as it shortens the other: an asymmetric stretch.", "shares_of_its_kinetic_energy": {"O#1": 0.52, "C#2": 0.38, "C#3": 0.08}, "moves_for_a_longest_of_1": {"O#1": "0.43 -0.79 0.43", "C#2": "-0.16 0.96 -0.15", "C#3": "-0.30 0.13 -0.32", "C#5": "0.03 -0.06 -0.08", "C#6": "-0.07 -0.05 0.02"}, "changes_of_bonds_with_those_moves": {"O#1–C#2": 1.92, "O#1–C#3": -1.25, "O#1–Sn#4": 0.73}, "direction_of_O#1's_move": "17° from a ⟨111⟩ direction", "isotopes_in_r²SCAN": [{"change": "¹⁸O in place of ¹⁶O at O#1", "wavenumber_cm⁻¹": 1661, "shift_cm⁻¹": -48.9}, {"change": "¹³C in place of ¹²C at C#2", "wavenumber_cm⁻¹": 1686, "shift_cm⁻¹": -23.6}], "by_method_cm⁻¹": {"r²SCAN": 1710, "HSE06": 1749, "PBEsol": 1688, "RPBE": 1680}, "methods'_range_as_%_of_their_mean": 4.0}, {"r²SCAN_wavenumber_cm⁻¹": 1468, "degeneracy": 1, "lies": "9% above the host's phonon bands", "motion": "It's mostly a motion of other atoms, with under a tenth of its kinetic energy on O#1.", "shares_of_its_kinetic_energy": {"C#2": 0.47, "C#6": 0.25, "C#5": 0.23}, "moves_for_a_longest_of_1": {"C#2": "0.70 0.03 -0.71", "C#5": "-0.34 0.27 0.55", "C#6": "-0.55 -0.29 0.38"}, "by_method_cm⁻¹": {"r²SCAN": 1468, "HSE06": 1486, "PBEsol": 1452, "RPBE": 1459}, "methods'_range_as_%_of_their_mean": 2.3}, {"r²SCAN_wavenumber_cm⁻¹": 1431, "degeneracy": 1, "lies": "6% above the host's phonon bands", "motion": "It mainly stretches C#3–O#1.", "shares_of_its_kinetic_energy": {"C#3": 0.39, "C#2": 0.22, "O#1": 0.12, "C#5": 0.04, "C#6": 0.03}, "moves_for_a_longest_of_1": {"O#1": "-0.32 -0.09 -0.33", "C#2": "-0.13 0.74 -0.08", "C#3": "0.67 -0.23 0.70", "C#5": "0.11 -0.24 -0.20", "C#6": "-0.14 -0.23 0.11"}, "changes_of_bonds_with_those_moves": {"O#1–C#2": 0.69, "O#1–C#3": 1.42, "O#1–Sn#4": -0.44}, "isotopes_in_r²SCAN": [{"change": "¹⁸O in place of ¹⁶O at O#1", "wavenumber_cm⁻¹": 1422, "shift_cm⁻¹": -8.8}], "by_method_cm⁻¹": {"r²SCAN": 1431, "HSE06": 1457, "PBEsol": 1404, "RPBE": 1406}, "methods'_range_as_%_of_their_mean": 3.7}], "modes_above_the_bands_on_the_defect's_other_atoms": [{"r²SCAN_wavenumber_cm⁻¹": 1401, "atom_with_the_largest_share": "C (23%), 4.5 Å from the nearest light atom, with C at 1.47 Å, C at 1.51 Å, C at 1.53 Å and C at 1.55 Å"}, {"r²SCAN_wavenumber_cm⁻¹": 1384, "atom_with_the_largest_share": "C (18%), 3.3 Å from the nearest light atom, with C at 1.48 Å, C at 1.50 Å, C at 1.55 Å and C at 1.55 Å"}, {"r²SCAN_wavenumber_cm⁻¹": 1379, "atom_with_the_largest_share": "C (31%), 3.3 Å from the nearest light atom, with C at 1.48 Å, C at 1.51 Å, C at 1.54 Å and C at 1.56 Å"}], "light_atoms_in_r²SCAN": [{"atom": "O#1", "neighbours_Å": {"C#2": 1.286, "C#3": 1.306, "Sn#4": 2.28}, "principal_axes": [{"axis": "-0.46 0.75 -0.47", "force_constant_eV/Å²": 107.6, "own_wavenumber_cm⁻¹": 1353, "quartiles_cm⁻¹": [690, 1710, 1710]}, {"axis": "-0.53 -0.66 -0.53", "force_constant_eV/Å²": 42.5, "own_wavenumber_cm⁻¹": 850, "quartiles_cm⁻¹": [530, 660, 990]}, {"axis": "0.71 0.00 -0.70", "force_constant_eV/Å²": 10.3, "own_wavenumber_cm⁻¹": 419, "quartiles_cm⁻¹": [300, 300, 300]}]}], "bonds_by_method_Å": {"mean from O#1 to C#2 and C#3": {"r²SCAN": 1.296, "HSE06": 1.293, "PBEsol": 1.301, "RPBE": 1.304}}, "host_crystal": {"primitive_cell_Å": ["0.0000 1.7799 -1.7799", "-1.7799 -1.7799 0.0000", "0.0000 1.7799 1.7799"], "supercell_matrices": {"96 sites": [[2, 4, 4], [0, 4, 1], [-2, 0, 3]]}}, "run_times": ["r²SCAN relaxation, force constants and local modes, in VASP, in the small cell (96 atoms): 1,940 s on 16 vCPUs (Intel Xeon).", "HSE06 relaxation and displacements, in VASP, in the small cell (96 atoms): 1,118 s on 16 vCPUs (Intel Xeon).", "PBEsol relaxation and displacements, in VASP, in the small cell (96 atoms): 292 s on 16 vCPUs (AMD EPYC).", "RPBE relaxation and displacements, in VASP, in the small cell (96 atoms): 268 s on 16 vCPUs (AMD EPYC).", "r²SCAN single point at another spin, in VASP, in the small cell (96 atoms): 102 s on 16 vCPUs (Intel Xeon)."]}